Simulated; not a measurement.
{"formula": "Ca5Si2As6", "space_group": "Pbam", "property": "band gap", "method": {"name": "HSE06, without phonons or spin–orbit coupling, but for the values that name the coupling", "program": "dft", "known_error": "In our tests on 27 semiconductors to which it gave under 1 eV, HSE06 missed the measured gap by 0.2 eV on average."}, "notes": ["Coordinates of k are in the reciprocal axes of the conventional cell."], "structure": {"cell": {"a": 11.643, "b": 13.395, "c": 3.961}, "sites": [["Ca", "2a", 0, 0, 0], ["Ca", "4g", 0.1218, 0.2362, 0], ["Ca", "4g", 0.126, 0.5666, 0], ["Si", "4h", 0.22, 0.8981, 0.5], ["As", "4g", 0.1377, 0.8117, 0], ["As", "4h", 0.0794, 0.3897, 0.5], ["As", "4h", 0.1749, 0.0711, 0.5]], "relaxed_in": "r²SCAN", "starting_structure": "a guess, made by putting other elements into another crystal's structure, and relaxing or resizing it with learned potentials"}, "values": {"band_gap_eV": 0.73, "gap_type": "indirect", "valence_top_at": "zone-boundary point k = (0, 0.5, 0)", "conduction_bottom_at": "Γ", "least_direct_gap_eV": 0.78, "least_direct_gap_at": "Γ", "band_gap_with_spin_orbit_eV": 0.72}, "ground_state": {"method": "r²SCAN", "program": "dft", "energy_above_hull_meV_per_atom": 26, "band_gap_eV": 0.46, "magnetic_order": "none"}, "notes_on_the_results": {"notes": ["At their nearest, the two edges' k-points lie 0.23 Å⁻¹ apart.", "The gap with spin–orbit coupling is HSE06's, less the 0.01 eV that the coupling takes from the gap in r²SCAN on this structure."]}, "run_times": {"this_property": ["HSE06 single point with band energies (26 atoms, 24 k-points, bands at 2 k-points): 49 s on 32 vCPUs (AMD EPYC).", "r²SCAN+SOC single point with band energies (26 atoms, 24 k-points, with a search for the band edges over many further k-points): 42 s on 16 vCPUs (AMD EPYC).", "Together these used 37 vCPU-minutes.", "Of these, the runs added for a study of the band edges with spin–orbit coupling (methods run: r²SCAN+SOC) used 11 vCPU-minutes.", "A calculation may also rest on runs that weren't added for it."]}}